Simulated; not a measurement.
{"material": "P-6m2 NbN(10-10) on P4₃2₁2 Y₂Ge₂O₇(100)", "family": "metals on semiconductors and insulators", "design": {"substrate": "Y2Ge2O7", "film": "NbN P-6m2", "fit": 1}, "method": "One abrupt interface between two stoichiometric slabs in vacuum, at 0 K, with the film strained to the substrate. Indices are on the axes of each space group's standard setting. Each crystal was relaxed beforehand in r²SCAN+rVV10 in VASP. The learned potential PET-MAD ranked its faces and endings, and with D3 chose the arrangement, and but for magnetic metals and some other magnets set the film's thinning and inner displacements and each slab's far face, which DFT holds as they are. r²SCAN+rVV10 in our DFT code (PAW, 480 eV, dipole correction) relaxed up to 6 Å on each side of the interface, and the same atoms of each slab alone, for up to three pairs of endings. The values are those of the pair with the highest work of separation less the cost of its two cuts, which is the potential's less what the bare slabs gain in DFT. Band edges are those of the unstrained bulk crystals in HSE06, plus any spin–orbit shift from r²SCAN in VASP, lined up by the atoms' potentials in each slab's middle, and followed to the interface along any field there.", "check_against_measurements": {"summary": "The barriers were compared with published measurements on 249 pairs, whatever face was measured and with a pair's two barriers related by its measured gap, and were 0.45 eV off for electrons and 0.53 for holes (root mean square), with the largest misses on wide gaps. Their differences between two substrates under one metal beat predicting none, though for electrons only narrowly without the gaps of over 5 eV, but those between two metals on one substrate didn't: they were 0.44 eV off against 0.38, though 70% of those measured at 0.2 eV or more had the right sign. The works were compared with those of 62 pairs, mostly from liquid drops on ceramics or glass and then raised by 28% (the median by which the solid metals' calculated surface energies exceed their liquids' measured surface tensions), and were 0.76 J/m² too high on average, most of all on nitrides, SiC and diamond, and their differences were worse than predicting none (1.04 against 0.54 J/m²). The dipole is unchecked. Where two metals' barriers were calculated to differ by 0.65 eV or more, the measured difference was typically a third of that, so a ranking of metals is the calculation's, and may not hold in real contacts. The 25 electron barriers that were calculated at 0.6 eV or less, with 1.5 eV or more for holes, were 0.5 eV too low on average. About a fifth of the library was added after this comparison: most of its magnets, ordered alloys and semimetals, every crystal of over 24 atoms, and those with Pr, Nd or a noble gas. Eleven electron barriers with those metals, seven of them Cr's, were then 0.77 eV off, or 0.43 without Cr on BN, which was 2.2 eV too low. Three more were stopped unfinished.", "properties": {"electron barrier": {"bar": "missed, with an error in a change of substrate of 0.63 eV, against a bar of 0.40 and 1.31 for predicting no change", "least_change_taken_as_resolved": "0.65 eV"}, "hole barrier": {"bar": "missed, with an error in a change of substrate of 0.80 eV, against a bar of 0.40 and 1.71 for predicting no change", "least_change_taken_as_resolved": "0.8 eV"}}, "failed": {"a barrier's change between two metals on one substrate": "an error of 0.44 eV, against a bar of 0.40 and 0.38 for predicting no change", "work of separation": "an error in a change of 1.04 J/m², against a bar of 0.45 and 0.54 for predicting no change"}}, "warnings": ["Only those faces of Y₂Ge₂O₇ that have small cells were tried, so it may have one of lower energy.", "Nothing tests how far the two crystals would react in time, or whether this interface could be grown. Other faces, endings or oxygen contents can give very different values."], "caution": "Some of these results are doubtful; see the notes after them.", "substrate": {"formula": "Y2Ge2O7", "space_group": "P4_32_12", "lattice_lengths_A": [6.799, 6.799, 12.379], "face": "(100)", "cells_in_the_ending": 1, "outer_planes_before_relaxing": "O₂, O at 1.0 Å, Y₂GeO at 1.3 Å, GeO₂ at 1.8 Å (the cut goes through a plane of Y₂GeO₄, and leaves it partly filled, with O₂)", "on_the_relaxed_bare_face": "each element's outermost atom lies at a depth of 0.0 Å for O, 1.1 Å for Ge and 1.4 Å for Y", "hse06_gap_eV": 5.83, "r2scan_rvv10_gap_without_spin_orbit_coupling_eV": 4.65, "spin_orbit_coupling_included": true, "bare_ionisation_energy_eV": 8.8, "bare_electron_affinity_eV": 2.97}, "film": {"formula": "NbN", "space_group": "P-6m2", "lattice_lengths_A": [2.948, 2.948, 2.873], "face": "(10-10)", "cells_in_the_ending": 1, "outer_planes_before_relaxing": "N, Nb at 0.9 Å, N at 2.6 Å", "on_the_relaxed_bare_face": "each element's outermost atom lies at a depth of 0.0 Å for N and 0.6 Å for Nb", "note": "The lattice lengths are the unstrained crystal's, and the bare levels the strained film's.", "bare_work_function_eV": 5.6}, "fit": "10 cells of NbN(10-10) on 1 of Y₂Ge₂O₇(100), with [2-423] along [010], in 84.2 Å² and 232 atoms; the film is strained by +3.8% and −4.3% in the plane and +0.2% along its normal", "values": {"electron_barrier_eV": 1.88, "hole_barrier_eV": 3.95, "work_of_separation_J_per_m2": 1.12, "shortest_distance_across_A": 1.88, "interface_dipole_eV": 0.75}, "standard_errors": {}, "definitions": {"electron_barrier_eV": "The substrate's conduction edge less the Fermi level.", "hole_barrier_eV": "The Fermi level less the substrate's valence edge.", "work_of_separation_J_per_m2": "The energy to part the interface into two relaxed slabs, with the film still strained.", "shortest_distance_across_A": "The shortest distance between an atom of the substrate and one of the film.", "interface_dipole_eV": "How far joining raises the film's levels against the substrate's, from where a common vacuum level puts them."}, "search": ["the learned potential PET-MAD, with D3's dispersion, relaxed 32 placings, and has a work of separation of 1.11 J/m² for this one", "Y₂Ge₂O₇ ends, before relaxing and in one cell of its face, in O₂, O at 1.0 Å, Y₂GeO at 1.3 Å, GeO₂ at 1.8 Å (the cut goes through a plane of Y₂GeO₄, and leaves it partly filled, with O₂)", "NbN ends, before relaxing and in one cell of its face, in N, Nb at 0.9 Å, N at 2.6 Å"], "other_endings": [], "bonding": "shortest distance across 1.88 Å (Nb–O, the film's atom first); contacts within 1.17 times their covalent radii and 0.7 Å of both atoms' shortest: Nb–O 2.4 per nm² at 1.88–2.13 Å, N–Ge 1.2 per nm² at 1.97 Å, N–Y 3.6 per nm² at 2.58–3.04 Å", "structure": {"cell_A": [[6.799, 0.0, 0.0], [0.0, 12.379, 0.0], [0.0, 0.0, 48.0]], "symbols": "O O O Ge Y O Y Ge O O O O O O Ge Y O Y Ge O O O O O O Ge Y O Y Ge O O O O O O Ge Y O Y Ge O O O O O O Ge Y O Y Ge O O O O O O Ge Y O Y Ge O O O O O O Ge Y O Y Ge O O O O O O Ge Y O Y Ge O O O O O O Ge Y O Y Ge O O O O O O Ge Y O Y Ge O O O O O O Ge Y O Y Ge O O O O O O Ge Y O Y Ge O O O Nb N Nb N Nb N Nb N Nb N Nb N Nb N Nb N Nb N Nb N Nb N Nb N Nb N Nb N Nb N Nb N Nb N Nb N Nb N Nb N Nb N Nb N Nb N Nb N Nb N Nb N Nb N Nb N Nb N Nb N Nb N Nb N Nb N Nb N Nb N Nb N Nb N Nb N Nb N Nb N Nb N Nb N Nb N Nb N Nb N Nb N Nb N Nb N Nb N Nb N", "substrate_atoms": 132, "positions_from_the_learned_potential_A": [[4.1, 4.24, 7.2], [2.81, 0.35, 7.38], [1.65, 2.84, 8.44], [2.64, 4.26, 8.15], [5.72, 5.0, 8.42], [1.22, 5.36, 7.89], [1.79, 6.93, 9.35], [2.46, 1.24, 8.73], [3.62, 7.76, 8.84], [6.21, 6.94, 9.28], [2.72, 10.57, 9.35], [3.45, 5.03, 9.6], [1.2, 0.71, 10.0], [3.71, 1.74, 9.94], [4.83, 7.75, 10.05], [5.86, 1.57, 10.39], [5.51, 11.83, 10.14], [0.82, 10.84, 10.4], [4.06, 10.84, 10.38], [6.21, 4.0, 10.4], [1.14, 8.63, 10.7], [5.12, 9.38, 10.67], [1.32, 6.15, 11.51], [4.41, 6.82, 11.53], [3.15, 11.5, 11.79], [0.58, 4.5, 11.73], [4.12, 4.57, 11.74], [2.06, 3.62, 11.85], [2.45, 1.35, 11.93], [1.04, 7.81, 12.2], [0.23, 1.57, 12.32], [4.52, 2.22, 12.39], [0.52, 10.81, 12.59], [6.2, 4.62, 12.98], [2.3, 8.4, 13.26], [6.59, 7.75, 13.36], [5.76, 1.62, 13.51], [4.4, 7.61, 13.68], [4.65, 9.84, 13.81], [2.55, 10.7, 13.83], [6.12, 10.76, 13.87], [3.83, 5.31, 13.93], [2.43, 0.55, 14.08], [5.46, 0.0, 14.18], [2.06, 3.09, 14.89], [5.83, 2.54, 14.98], [0.43, 10.16, 15.13], [2.72, 4.71, 15.19], [5.95, 4.77, 15.23], [1.25, 5.64, 15.26], [1.0, 7.87, 15.39], [2.36, 1.48, 15.55], [3.19, 7.72, 15.71], [5.7, 7.07, 15.8], [2.87, 10.85, 16.02], [3.93, 4.66, 16.45], [1.1, 0.88, 16.66], [3.61, 1.53, 16.76], [4.44, 7.67, 16.91], [5.8, 1.68, 17.08], [5.55, 11.83, 17.2], [0.85, 10.96, 17.23], [4.08, 10.9, 17.27], [6.37, 3.98, 17.33], [0.97, 8.73, 17.48], [4.74, 9.28, 17.58], [1.34, 6.19, 18.29], [4.37, 6.74, 18.38], [2.97, 11.5, 18.53], [0.68, 4.57, 18.59], [4.24, 4.51, 18.63], [2.15, 3.65, 18.66], [2.4, 1.42, 18.79], [1.04, 7.81, 18.95], [0.21, 1.56, 19.11], [4.5, 2.21, 19.2], [0.53, 10.82, 19.42], [6.27, 4.63, 19.85], [2.3, 8.4, 20.06], [6.59, 7.75, 20.16], [5.76, 1.62, 20.31], [4.4, 7.61, 20.48], [4.65, 9.84, 20.6], [2.55, 10.7, 20.63], [6.12, 10.76, 20.67], [3.83, 5.31, 20.73], [2.43, 0.55, 20.88], [5.46, 0.0, 20.98], [2.06, 3.09, 21.69], [5.83, 2.54, 21.78], [0.43, 10.16, 21.93], [2.72, 4.71, 21.99], [5.95, 4.77, 22.03], [1.25, 5.64, 22.06], [1.0, 7.87, 22.19], [2.36, 1.48, 22.35], [3.2, 7.67, 22.53], [5.71, 7.04, 22.64], [2.79, 10.79, 22.9], [3.92, 4.61, 23.25], [1.13, 0.85, 23.42], [3.6, 1.59, 23.57], [4.43, 7.62, 23.75], [5.81, 1.59, 23.78], [5.45, 11.76, 23.96], [0.72, 10.85, 24.2], [4.01, 10.82, 24.13], [6.37, 3.87, 24.2], [1.06, 8.63, 24.32], [4.73, 9.23, 24.44], [1.49, 6.04, 25.23], [4.39, 6.67, 25.21], [2.95, 11.49, 25.44], [0.54, 4.58, 25.57], [4.19, 4.47, 25.38], [2.0, 3.54, 25.73], [2.38, 1.38, 25.43], [1.24, 7.71, 25.83], [0.22, 0.93, 25.66], [4.54, 2.13, 25.98], [0.43, 10.44, 26.38], [5.98, 4.86, 26.61], [2.64, 8.28, 26.73], [6.76, 7.74, 26.95], [5.87, 1.4, 26.87], [4.75, 7.69, 27.29], [4.78, 9.88, 27.56], [2.61, 10.38, 27.43], [6.28, 10.88, 27.83], [5.34, 0.05, 27.81], [0.07, 2.55, 27.73], [1.15, 11.62, 28.4], [1.41, 11.3, 40.8], [0.72, 0.77, 39.95], [0.04, 11.91, 38.27], [6.16, 1.39, 37.4], [1.4, 11.29, 35.7], [0.72, 0.77, 34.84], [0.04, 11.91, 33.13], [6.07, 1.34, 32.39], [5.47, 0.26, 30.58], [0.72, 0.95, 30.15], [2.77, 1.39, 40.8], [2.08, 3.25, 39.95], [1.4, 2.01, 38.27], [0.72, 3.87, 37.4], [2.76, 1.39, 35.7], [2.08, 3.25, 34.84], [1.38, 2.02, 33.13], [0.78, 3.9, 32.36], [0.08, 2.7, 29.6], [2.1, 3.27, 29.81], [5.48, 0.16, 40.8], [4.8, 2.01, 39.95], [4.12, 0.77, 38.27], [3.44, 2.63, 37.4], [5.48, 0.15, 35.7], [4.8, 2.01, 34.84], [4.12, 0.77, 33.14], [3.44, 2.63, 32.26], [2.77, 1.41, 30.55], [4.81, 2.07, 29.84], [1.41, 5.11, 40.8], [0.72, 6.96, 39.95], [0.04, 5.72, 38.27], [6.16, 7.58, 37.4], [1.4, 5.1, 35.7], [0.72, 6.96, 34.84], [0.06, 5.72, 33.15], [6.18, 7.59, 32.28], [5.51, 6.35, 30.6], [0.74, 6.93, 29.95], [4.12, 3.87, 40.8], [3.44, 5.72, 39.95], [2.76, 4.49, 38.27], [2.08, 6.34, 37.4], [4.12, 3.87, 35.7], [3.44, 5.72, 34.84], [2.77, 4.48, 33.15], [2.1, 6.34, 32.29], [1.39, 5.08, 30.61], [3.48, 5.73, 29.86], [0.05, 2.63, 40.8], [6.16, 4.49, 39.95], [5.48, 3.25, 38.27], [4.8, 5.11, 37.4], [0.04, 2.63, 35.7], [6.16, 4.49, 34.84], [5.51, 3.23, 33.14], [4.8, 5.09, 32.29], [4.12, 3.89, 30.54], [6.17, 4.51, 29.94], [2.77, 7.58, 40.8], [2.08, 9.44, 39.95], [1.4, 8.2, 38.27], [0.72, 10.06, 37.4], [2.76, 7.58, 35.7], [2.08, 9.44, 34.84], [1.41, 8.21, 33.13], [0.73, 10.06, 32.23], [0.08, 8.78, 30.53], [2.13, 9.41, 29.79], [5.48, 6.35, 40.8], [4.8, 8.2, 39.95], [4.12, 6.96, 38.27], [3.44, 8.82, 37.4], [5.48, 6.34, 35.7], [4.8, 8.2, 34.84], [4.13, 6.96, 33.14], [3.45, 8.82, 32.25], [2.77, 7.55, 30.54], [4.84, 8.15, 29.82], [4.12, 10.06, 40.8], [3.44, 11.91, 39.95], [2.76, 10.68, 38.27], [2.08, 0.15, 37.4], [4.12, 10.06, 35.7], [3.44, 11.91, 34.84], [2.77, 10.67, 33.12], [2.09, 0.16, 32.28], [1.41, 11.33, 30.44], [3.44, 11.94, 29.88], [0.05, 8.82, 40.8], [6.16, 10.67, 39.95], [5.48, 9.44, 38.27], [4.8, 11.29, 37.4], [0.04, 8.82, 35.7], [6.16, 10.68, 34.84], [5.49, 9.44, 33.12], [4.8, 11.29, 32.26], [4.12, 10.07, 30.52], [6.14, 10.67, 29.79]], "relaxed_positions_A": [[4.1, 4.24, 7.2], [2.81, 0.35, 7.38], [1.65, 2.84, 8.44], [2.64, 4.26, 8.15], [5.72, 5.0, 8.42], [1.22, 5.36, 7.89], [1.79, 6.93, 9.35], [2.46, 1.24, 8.73], [3.62, 7.76, 8.84], [6.21, 6.94, 9.28], [2.72, 10.57, 9.35], [3.45, 5.03, 9.6], [1.2, 0.71, 10.0], [3.71, 1.74, 9.94], [4.83, 7.75, 10.05], [5.86, 1.57, 10.39], [5.51, 11.83, 10.14], [0.82, 10.84, 10.4], [4.06, 10.84, 10.38], [6.21, 4.0, 10.4], [1.14, 8.63, 10.7], [5.12, 9.38, 10.67], [1.32, 6.15, 11.51], [4.41, 6.82, 11.53], [3.15, 11.5, 11.79], [0.58, 4.5, 11.73], [4.12, 4.57, 11.74], [2.06, 3.62, 11.85], [2.45, 1.35, 11.93], [1.04, 7.81, 12.2], [0.23, 1.57, 12.32], [4.52, 2.22, 12.39], [0.52, 10.81, 12.59], [6.2, 4.62, 12.98], [2.3, 8.4, 13.26], [6.59, 7.75, 13.36], [5.76, 1.62, 13.51], [4.4, 7.61, 13.68], [4.65, 9.84, 13.81], [2.55, 10.7, 13.83], [6.12, 10.76, 13.87], [3.83, 5.31, 13.93], [2.43, 0.55, 14.08], [5.46, 0.0, 14.18], [2.06, 3.09, 14.89], [5.83, 2.54, 14.98], [0.43, 10.16, 15.13], [2.72, 4.71, 15.19], [5.95, 4.77, 15.23], [1.25, 5.64, 15.26], [1.0, 7.87, 15.39], [2.36, 1.48, 15.55], [3.19, 7.72, 15.71], [5.7, 7.07, 15.8], [2.87, 10.85, 16.02], [3.93, 4.66, 16.45], [1.1, 0.88, 16.66], [3.61, 1.53, 16.76], [4.44, 7.67, 16.91], [5.8, 1.68, 17.08], [5.55, 11.83, 17.2], [0.85, 10.96, 17.23], [4.08, 10.9, 17.27], [6.37, 3.98, 17.33], [0.97, 8.73, 17.48], [4.74, 9.28, 17.58], [1.34, 6.19, 18.29], [4.37, 6.74, 18.38], [2.97, 11.5, 18.53], [0.68, 4.57, 18.59], [4.24, 4.51, 18.63], [2.15, 3.65, 18.66], [2.4, 1.42, 18.79], [1.04, 7.81, 18.95], [0.21, 1.56, 19.11], [4.5, 2.21, 19.2], [0.53, 10.82, 19.42], [6.27, 4.63, 19.85], [2.3, 8.4, 20.06], [6.59, 7.75, 20.16], [5.76, 1.62, 20.31], [4.4, 7.61, 20.48], [4.65, 9.84, 20.6], [2.55, 10.7, 20.63], [6.12, 10.76, 20.67], [3.83, 5.31, 20.73], [2.43, 0.55, 20.88], [5.46, 0.0, 20.98], [2.06, 3.09, 21.69], [5.83, 2.54, 21.78], [0.43, 10.16, 21.93], [2.72, 4.71, 21.99], [5.95, 4.77, 22.03], [1.25, 5.64, 22.06], [1.0, 7.87, 22.19], [2.36, 1.48, 22.35], [3.2, 7.67, 22.51], [5.7, 7.05, 22.62], [2.78, 10.78, 22.88], [3.92, 4.61, 23.24], [1.11, 0.85, 23.4], [3.59, 1.58, 23.58], [4.43, 7.61, 23.74], [5.8, 1.58, 23.78], [5.44, 11.74, 23.92], [0.7, 10.86, 24.22], [3.99, 10.81, 24.11], [6.38, 3.87, 24.18], [1.03, 8.63, 24.3], [4.71, 9.22, 24.44], [1.48, 6.05, 25.21], [4.4, 6.66, 25.19], [2.93, 11.48, 25.41], [0.54, 4.57, 25.55], [4.17, 4.46, 25.39], [2.0, 3.54, 25.69], [2.36, 1.37, 25.45], [1.22, 7.72, 25.8], [0.2, 0.87, 25.63], [4.55, 2.11, 25.95], [0.41, 10.4, 26.38], [5.97, 4.83, 26.6], [2.64, 8.3, 26.66], [6.76, 7.71, 26.94], [5.88, 1.39, 26.86], [4.74, 7.72, 27.26], [4.76, 9.9, 27.61], [2.59, 10.38, 27.42], [6.3, 10.89, 27.85], [5.35, 0.06, 27.83], [0.14, 2.53, 27.64], [1.17, 11.64, 28.38], [1.44, 11.3, 40.77], [0.76, 0.77, 39.92], [0.07, 11.91, 38.24], [6.19, 1.39, 37.37], [1.43, 11.29, 35.67], [0.76, 0.77, 34.81], [0.07, 11.91, 33.11], [6.09, 1.32, 32.38], [5.51, 0.28, 30.56], [0.76, 0.97, 30.14], [2.8, 1.39, 40.77], [2.12, 3.25, 39.92], [1.43, 2.01, 38.24], [0.75, 3.87, 37.37], [2.79, 1.39, 35.67], [2.12, 3.25, 34.81], [1.4, 2.02, 33.1], [0.82, 3.91, 32.35], [0.17, 2.72, 29.51], [2.17, 3.31, 29.72], [5.52, 0.15, 40.77], [4.84, 2.01, 39.92], [4.15, 0.77, 38.24], [3.47, 2.63, 37.37], [5.51, 0.15, 35.67], [4.84, 2.01, 34.81], [4.15, 0.77, 33.12], [3.47, 2.63, 32.21], [2.82, 1.42, 30.49], [4.82, 2.06, 29.76], [1.44, 5.11, 40.77], [0.76, 6.96, 39.92], [0.07, 5.72, 38.24], [6.19, 7.58, 37.37], [1.43, 5.1, 35.67], [0.76, 6.96, 34.81], [0.09, 5.72, 33.14], [6.21, 7.59, 32.26], [5.52, 6.33, 30.58], [0.79, 6.93, 29.96], [4.16, 3.87, 40.77], [3.48, 5.72, 39.92], [2.79, 4.48, 38.24], [2.11, 6.34, 37.37], [4.15, 3.87, 35.67], [3.48, 5.72, 34.81], [2.81, 4.48, 33.12], [2.14, 6.34, 32.27], [1.44, 5.08, 30.59], [3.51, 5.74, 29.84], [0.08, 2.63, 40.77], [6.2, 4.48, 39.92], [5.51, 3.25, 38.24], [4.83, 5.1, 37.37], [0.07, 2.63, 35.67], [6.2, 4.48, 34.81], [5.54, 3.23, 33.11], [4.85, 5.08, 32.26], [4.17, 3.88, 30.49], [6.21, 4.51, 29.94], [2.8, 7.58, 40.77], [2.12, 9.44, 39.92], [1.43, 8.2, 38.24], [0.75, 10.06, 37.37], [2.79, 7.58, 35.67], [2.12, 9.44, 34.81], [1.44, 8.21, 33.1], [0.76, 10.07, 32.2], [0.1, 8.79, 30.51], [2.16, 9.42, 29.79], [5.52, 6.34, 40.77], [4.84, 8.2, 39.92], [4.15, 6.96, 38.24], [3.47, 8.82, 37.37], [5.51, 6.34, 35.67], [4.84, 8.2, 34.81], [4.16, 6.96, 33.11], [3.49, 8.83, 32.22], [2.8, 7.56, 30.52], [4.87, 8.14, 29.81], [4.16, 10.06, 40.77], [3.48, 11.91, 39.92], [2.79, 10.67, 38.24], [2.11, 0.15, 37.37], [4.15, 10.06, 35.67], [3.48, 11.91, 34.81], [2.8, 10.68, 33.09], [2.11, 0.16, 32.26], [1.44, 11.36, 30.47], [3.47, 11.95, 29.87], [0.08, 8.82, 40.77], [6.2, 10.67, 39.92], [5.51, 9.44, 38.24], [4.83, 11.29, 37.37], [0.07, 8.82, 35.67], [6.2, 10.67, 34.81], [5.52, 9.44, 33.09], [4.83, 11.3, 32.22], [4.15, 10.07, 30.49], [6.17, 10.68, 29.81]], "largest_force_eV_per_A": 0.078}, "notes_on_the_results": {"known_limit": "Against measurements of liquid metals on crystals with a gap, this method's works of separation did worse than predicting no change. They are those of ideal, clean faces, and can be many times the measured ones, above all on diamond, SiC and nitrides. ", "warnings": ["Alone, the slab of Y₂Ge₂O₇ has states deep in its gap, as a face that isn't fully reconstructed does. Its bare levels, the dipole and the work may therefore be far from a real surface's, and so may the line-up where the crystals hardly bond.", "The joined cell has rearranged, moving an atom of O in Y₂Ge₂O₇ by 1.7 Å, and another search could end elsewhere.", "Alone, the slab of Y₂Ge₂O₇ has rearranged, moving an atom of O by 1.7 Å. Its bare levels are that slab's, and the work is measured against it."]}, "run_times": ["structure search with the learned potential PET-MAD and D3 (232 atoms): 406 s on 16 vCPUs (Intel Xeon).", "r²SCAN+rVV10 potentials and edges of a bulk crystal in our DFT code (44 atoms): 14 s on 16 vCPUs (AMD EPYC).", "HSE06 band edges of a bulk crystal in our DFT code (44 atoms): 17 s on 60 vCPUs (AMD EPYC).", "r²SCAN+rVV10 relaxation of a slab in our DFT code, 3 runs (100 to 232 atoms): 112 to 1,273 s each on 16 vCPUs (Intel Xeon).", "r²SCAN+rVV10 single point of a slab in our DFT code (232 atoms): 592 s on 60 vCPUs (Intel Xeon).", "r²SCAN+rVV10 single point of a slab in our DFT code, 2 runs (100 to 132 atoms): 151 to 207 s each on 16 vCPUs (Intel Xeon)."]}